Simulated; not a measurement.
{"formula": "Ba4Bi2O9", "space_group": "P-1", "property": "surface energy and band edges", "of": {"face": "(0 2 -1)", "termination": "half a plane of Ba6O6, with O at 1.60 Å beneath it as cut"}, "method": {"name": "r²SCAN on a slab", "program": "dft"}, "notes": ["The cut leaves half of one plane on each side, and a face that ends in a whole plane can have very different values.", "The slab is bare and stoichiometric. A learned potential (PET-OMat) chose its cut and starting positions, from which r²SCAN relaxed it, with its middle held.", "The values leave out spin–orbit coupling.", "The remaining notes are on the crystal's structure and ground state.", "The gap in r²SCAN is typically 20 to 30% too narrow, by our tests."], "caution": "Some of these results are doubtful; see the notes after them.", "values": {"surface_energy_J_per_m2": null, "ionisation_energy_eV": null, "electron_affinity_eV": null}, "structure": {"cell": {"a": 6.242, "b": 8.797, "c": 11.012, "alpha": 113.94, "beta": 105.86, "gamma": 90.93}, "sites": [["Ba", "2i", 0.151, 0.3879, 0.3097], ["Ba", "2i", 0.1507, 0.9104, 0.3111], ["Ba", "2i", 0.3263, 0.3265, 0.6594], ["Ba", "2i", 0.4948, 0.7435, 0.9952], ["Bi", "1a", 0, 0, 0], ["Bi", "1c", 0, 0.5, 0], ["Bi", "2i", 0.3484, 0.8445, 0.6771], ["O", "2i", 0.0547, 0.7604, 1.0048], ["O", "2i", 0.0675, 0.8115, 0.5141], ["O", "2i", 0.1261, 0.9347, 0.8263], ["O", "2i", 0.2238, 0.425, 0.8883], ["O", "2i", 0.2553, 0.5732, 0.1871], ["O", "2i", 0.2858, 0.6229, 0.687], ["O", "2i", 0.3267, 0.112, 0.1364], ["O", "2i", 0.4318, 0.2324, 0.4375], ["O", "2i", 0.4349, 0.0906, 0.7291]], "relaxed_in": "r²SCAN", "starting_structure": "a guess, made by putting other elements into another crystal's structure, and relaxing or resizing it with learned potentials", "slab": {"atoms": 150, "thickness_A": 22.0, "surface_cell": {"a": 6.24, "b": 19.16, "gamma": 90.2}}}, "ground_state": {"method": "r²SCAN", "program": "dft", "energy_above_hull_meV_per_atom": 0, "magnetic_order": "none"}, "notes_on_the_results": {"notes": ["More than 3.5 Å below the face, neighbouring atoms move 0.5 Å against each other as the slab relaxes, so it may no longer be a piece of this crystal. So its figures are unreliable, and none is given as a value.", "The cut breaks 13.4 Ba–O (2.52 to 3.27 Å) and 1.7 Bi–O (2.29 Å) bonds per nm², besides 8.4 Ba–O (3.40 to 3.73 Å) contacts, for the two new faces together."], "on_the_method": {"known_error": "None applies, since it gives no value."}}, "run_times": {"this_property": ["The learned potential PET-OMat, first guess at the structure, which DFT may not use (30 atoms): 12 s on 4 vCPUs (AMD EPYC).", "The learned potential PET-OMat, screening and relaxations of candidate slabs, 3 runs (at most 128 atoms): from 2.1 min (1 face) to 19 min (19 faces) on 16 vCPUs, summing to 24 min.", "r²SCAN single point, 20 runs: from 12 s (30 atoms, 32 k-points) to 13 min (150 atoms, 28 k-points, cell with vacuum) on 16 vCPUs (AMD EPYC), summing to 54 min.", "r²SCAN relaxation in a fixed cell, 9 runs (cell with vacuum): from 43 s (90 atoms, 3 k-points, 6 steps) to 7.8 min (180 atoms, 12 k-points, 8 steps) on 16 vCPUs (AMD EPYC), summing to 27 min.", "r²SCAN single point with band energies, 5 runs: from 13 s (30 atoms, 45 k-points, bands at 1 k-point) to 13 min (180 atoms, 25 k-points, bands at 14 k-points, cell with vacuum) on 16 vCPUs (AMD EPYC), summing to 31 min.", "r²SCAN single point with band energies (30 atoms, 16 k-points, bands at 1 k-point): 24 s on 4 vCPUs (AMD EPYC).", "HSE06 single point with band energies (30 atoms, 20 k-points, bands at 1 k-point): 31 s on 32 vCPUs (AMD EPYC).", "HSE06 single point (90 atoms, 4 k-points, cell with vacuum): 3.8 min on 16 vCPUs (AMD EPYC).", "Together these used 37 vCPU-hours.", "These runs were for 5 cuts of its faces together."]}}